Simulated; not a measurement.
{"formula": "Ir5B4", "space_group": "P6_3/mmc", "property": "plasma frequency and Fermi velocity", "method": {"name": "r²SCAN", "program": "The DFT code and BoltzTraP2 26.3.1", "known_error": "In our tests on 28 metals, its plasma frequencies missed the measured ones by 13% in the median and were mostly too high, most of all in the magnets Fe and FeSn, at 1.7 and 2.6 times the measured."}, "notes": ["BoltzTraP2 interpolated the bands from 10692 irreducible k-points. The sums over the Fermi surface are at 300 K, without spin–orbit coupling. The plasma frequency is Drude's, unscreened. All electrons are taken to have one mean free path λ, which isn't calculated. Correlations that make electrons heavier are left out."], "structure": {"cell": {"a": 3.499, "c": 18.861}, "sites": [["Ir", "2c", "1/3", "2/3", 0.25], ["Ir", "4e", 0, 0, 0.1492], ["Ir", "4f", "1/3", "2/3", 0.0478], ["B", "4f", "1/3", "2/3", 0.5787], ["B", "4f", "1/3", "2/3", 0.6945]], "relaxed_in": "r²SCAN", "starting_structure": "a guess, made by putting other elements into another crystal's structure, and relaxing or resizing it with learned potentials"}, "values": {"plasma_frequency_eV": 4.77, "rms_fermi_velocity_1e5_m_per_s": 5.41, "resistivity_times_mean_free_path_1e-16_ohm_m2": 12.5, "lowest_plasma_frequency_eV": 4.61, "highest_plasma_frequency_eV": 5.08, "resistivity_times_mean_free_path_along_best_axis_1e-16_ohm_m2": 10.5, "resistivity_times_mean_free_path_along_worst_axis_1e-16_ohm_m2": 13.8}, "ground_state": {"method": "r²SCAN", "program": "dft", "energy_above_hull_meV_per_atom": 46, "magnetic_order": "none"}, "notes_on_the_results": {"notes": ["The plasma frequency is 4.61 eV in the ab plane and 5.08 along c, with a root mean square of 4.77. On their own k-mesh, these sums have 0.33 states per eV and atom at the Fermi level.", "The resistivity times λ is 13.8 × 10⁻¹⁶ Ω m² in the ab plane and 10.5 along c, with a harmonic mean of 12.5."]}, "run_times": {"this_property": ["r²SCAN single point with band energies, 27 runs (18 atoms, 363 k-points): from 9 s (bands at 42 k-points) to 49 s (bands at 972 k-points) on 16 vCPUs (AMD EPYC), summing to 14 min.", "BoltzTraP2, band interpolation and Boltzmann transport, 5 runs (18 atoms, 8 bands): from 6 s (120 irreducible k-points) to 26 s (1,512 irreducible k-points) on 4 vCPUs, summing to 66 s.", "BoltzTraP2, band interpolation and Boltzmann transport, 2 runs (18 atoms, 8 bands): 1.9 min (3,952 irreducible k-points) and 12 min (10,692 irreducible k-points) on 32 vCPUs.", "Together these used 11 vCPU-hours."]}}